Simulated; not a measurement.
{"material": "P4₂/nmc HfO₂(001) on I4₁/a CaZnF₄(001)", "family": "junctions of semiconductors and insulators", "design": {"substrate": "CaZnF4", "film": "HfO2 P4_2/nmc", "fit": 1}, "method": "One abrupt interface between two stoichiometric slabs in vacuum, at 0 K, with the film strained to the substrate. Indices are on the axes of each space group's standard setting. Each crystal was relaxed beforehand in r²SCAN+rVV10 in VASP. The learned potential PET-MAD ranked its faces and endings, and with D3 chose the arrangement, and but for magnetic metals and some other magnets set the film's thinning and inner displacements and each slab's far face, which DFT holds as they are. r²SCAN+rVV10 in our DFT code (PAW, 480 eV, dipole correction) relaxed up to 6 Å on each side of the interface, and the same atoms of each slab alone, for up to three pairs of endings. The values are those of the pair with the highest work of separation less the cost of its two cuts, which is the potential's less what the bare slabs gain in DFT. Band edges are those of the unstrained bulk crystals in HSE06, plus any spin–orbit shift from r²SCAN in VASP, lined up by the atoms' potentials in each slab's middle, and followed to the interface along any field there.", "check_against_measurements": {"summary": "The valence offsets were compared with published measurements on 103 pairs, whatever face was measured, and the conduction offsets on 40, many of them derived from measured gaps. They were 0.91 and 0.93 eV off (root mean square). Half of the valence offsets were within 0.38 eV, but 19 missed by over 1 eV, and the worst by 3.9 eV. Sorted afterwards, those with a face that is said to be made neutral by a partly filled plane, or with a warning of a field, did no better than predicting no change, and those with a gap of over 6 eV were about 1.2 eV off. The work and the dipole are unchecked. About a fifth of the library was added after this comparison: most of its magnets, ordered alloys and semimetals, every crystal of over 24 atoms, and those with Pr, Nd or a noble gas.", "properties": {"valence offset": {"bar": "missed, with a mean error in a change of 0.92 eV, against a bar of 0.35 and 1.76 for predicting no change", "least_change_taken_as_resolved": "0.95 eV"}, "conduction offset": {"bar": "missed, with a mean error in a change of 0.70 eV, against a bar of 0.35 and 1.42 for predicting no change", "least_change_taken_as_resolved": "0.95 eV"}}}, "known_limit": "Our DFT code often warns that a k-mesh, which is shifted off Γ, lacks the crystal's symmetry. For 107 bulk crystals with that warning, the HSE06 gaps were within 0.1 eV of VASP's. Its effect on the slabs is untested.", "warnings": ["Nothing tests how far the two crystals would react in time, or whether this interface could be grown. Other faces, endings or oxygen contents can give very different values."], "caution": "Some of these results are doubtful; see the notes after them.", "substrate": {"formula": "CaZnF4", "space_group": "I4_1/a", "lattice_lengths_A": [5.239, 5.239, 10.921], "face": "(001)", "cells_in_the_ending": 1, "outer_planes_before_relaxing": "F₂, CaZn at 1.0 Å, F₂ at 2.0 Å, F₂ at 2.7 Å", "on_the_relaxed_bare_face": "each element's outermost atom lies at a depth of 0.0 Å for F, 0.8 Å for Zn and 1.0 Å for Ca", "hse06_gap_eV": 7.82, "r2scan_rvv10_gap_without_spin_orbit_coupling_eV": 6.02, "spin_orbit_coupling_included": true, "bare_ionisation_energy_eV": 10.4, "bare_electron_affinity_eV": 2.58}, "film": {"formula": "HfO2", "space_group": "P4_2/nmc", "lattice_lengths_A": [3.564, 3.564, 5.152], "face": "(001)", "cells_in_the_ending": 1, "outer_planes_before_relaxing": "O, Hf at 1.0 Å, O at 2.1 Å, O at 2.6 Å", "on_the_relaxed_bare_face": "each element's outermost atom lies at a depth of 0.0 Å for O and 0.8 Å for Hf", "note": "The lattice lengths are the unstrained crystal's, and the bare levels the strained film's.", "hse06_gap_eV": 6.3, "r2scan_rvv10_gap_without_spin_orbit_coupling_eV": 5.16, "spin_orbit_coupling_included": true, "bare_ionisation_energy_eV": 8.7, "bare_electron_affinity_eV": 2.4}, "fit": "2 cells of HfO₂(001) on 1 of CaZnF₄(001), with [1-10] along [100], in 27.5 Å² and 84 atoms; the film is strained by +3.9% and +3.9% in the plane and −1.4% along its normal", "values": {"valence_offset_eV": 1.63, "conduction_offset_eV": 0.11, "work_of_separation_J_per_m2": 1.98, "shortest_distance_across_A": 2.06, "interface_dipole_eV": -0.07, "alignment": "between types I and II, as the two conduction edges are nearly level"}, "standard_errors": {}, "definitions": {"valence_offset_eV": "The film's valence edge less the substrate's.", "conduction_offset_eV": "The film's conduction edge less the substrate's.", "work_of_separation_J_per_m2": "The energy to part the interface into two relaxed slabs, with the film still strained.", "shortest_distance_across_A": "The shortest distance between an atom of the substrate and one of the film.", "interface_dipole_eV": "How far joining raises the film's levels against the substrate's, from where a common vacuum level puts them."}, "search": ["the learned potential PET-MAD, with D3's dispersion, relaxed 32 placings, and has a work of separation of 2.00 J/m² for this one", "CaZnF₄ ends, before relaxing and in one cell of its face, in F₂, CaZn at 1.0 Å, F₂ at 2.0 Å, F₂ at 2.7 Å", "HfO₂ ends, before relaxing and in one cell of its face, in O, Hf at 1.0 Å, O at 2.1 Å, O at 2.6 Å"], "other_endings": [], "bonding": "shortest distance across 2.06 Å (O–Zn, the film's atom first); contacts within 1.17 times their covalent radii and 0.7 Å of both atoms' shortest: O–Zn 3.6 per nm² at 2.06 Å, Hf–F 10.9 per nm² at 2.24–2.51 Å, O–Ca 3.6 per nm² at 2.37 Å", "structure": {"cell_A": [[5.239, 0.0, 0.0], [0.0, 5.239, 0.0], [0.0, 0.0, 50.4]], "symbols": "F F Ca Zn F F F F Ca Zn F F F F Ca Zn F F F F Ca Zn F F F F Ca Zn F F F F Ca Zn F F F F Ca Zn F F O Hf O O Hf O O Hf O O Hf O O Hf O O Hf O O Hf O O Hf O O Hf O O Hf O O Hf O O Hf O O Hf O O Hf O", "substrate_atoms": 42, "positions_from_the_learned_potential_A": [[4.13, 3.94, 6.82], [1.11, 1.3, 6.82], [2.62, 2.62, 7.83], [5.24, 0.0, 7.63], [3.88, 0.94, 8.67], [1.35, 4.3, 8.67], [1.39, 1.71, 9.58], [3.85, 3.54, 9.58], [2.62, 0.0, 10.48], [5.24, 2.62, 10.54], [0.95, 4.0, 11.49], [4.29, 1.24, 11.49], [1.66, 1.27, 12.26], [3.57, 3.97, 12.26], [0.0, 0.0, 13.26], [2.62, 2.62, 13.26], [1.27, 3.57, 14.25], [3.97, 1.66, 14.25], [3.97, 4.28, 14.99], [1.27, 0.95, 14.99], [0.0, 2.62, 15.99], [2.62, 0.0, 15.99], [3.57, 1.35, 16.98], [1.66, 3.89, 16.98], [4.28, 3.89, 17.72], [0.95, 1.35, 17.72], [2.62, 2.62, 18.72], [0.0, 0.0, 18.72], [3.89, 0.95, 19.71], [1.35, 4.28, 19.71], [1.38, 1.66, 20.47], [3.88, 3.59, 20.48], [2.64, 0.01, 21.47], [0.03, 2.66, 21.39], [0.93, 3.99, 22.46], [4.38, 1.25, 22.37], [1.81, 1.33, 23.24], [3.53, 3.97, 23.29], [0.03, 0.09, 24.08], [2.65, 2.64, 24.43], [1.58, 4.19, 25.3], [4.48, 1.99, 25.08], [0.36, 0.42, 43.58], [1.71, 1.77, 42.75], [2.82, 0.26, 41.96], [5.06, 5.13, 40.87], [0.96, 3.6, 40.04], [2.1, 5.12, 39.16], [4.45, 0.13, 38.26], [0.29, 1.67, 37.33], [1.6, 0.36, 36.34], [4.22, 0.36, 35.79], [0.29, 4.29, 34.79], [1.6, 0.36, 33.8], [4.22, 0.36, 33.25], [0.29, 1.67, 32.25], [1.79, 0.55, 31.35], [4.66, 0.86, 30.45], [0.91, 4.87, 29.61], [2.05, 1.09, 28.76], [4.34, 1.52, 27.7], [0.22, 3.0, 26.82], [1.75, 1.67, 26.0], [2.98, 3.04, 43.58], [4.33, 4.39, 42.75], [0.2, 2.88, 41.96], [2.44, 2.51, 40.87], [3.58, 0.98, 40.04], [4.72, 2.5, 39.16], [1.83, 2.75, 38.26], [2.91, 4.29, 37.33], [4.22, 2.98, 36.34], [1.6, 2.98, 35.79], [2.91, 1.67, 34.79], [4.22, 2.98, 33.8], [1.6, 2.98, 33.25], [2.91, 4.29, 32.25], [4.47, 3.24, 31.3], [2.04, 3.41, 30.49], [3.56, 2.32, 29.54], [4.61, 3.82, 28.67], [1.74, 4.01, 27.82], [2.83, 0.29, 26.95], [4.27, 4.42, 26.04]], "relaxed_positions_A": [[4.13, 3.94, 6.82], [1.11, 1.3, 6.82], [2.62, 2.62, 7.83], [5.24, 0.0, 7.63], [3.88, 0.94, 8.67], [1.35, 4.3, 8.67], [1.39, 1.71, 9.58], [3.85, 3.54, 9.58], [2.62, 0.0, 10.48], [5.24, 2.62, 10.54], [0.95, 4.0, 11.49], [4.29, 1.24, 11.49], [1.66, 1.27, 12.26], [3.57, 3.97, 12.26], [0.0, 0.0, 13.26], [2.62, 2.62, 13.26], [1.27, 3.57, 14.25], [3.97, 1.66, 14.25], [3.97, 4.28, 14.99], [1.27, 0.95, 14.99], [0.0, 2.62, 15.99], [2.62, 0.0, 15.99], [3.57, 1.35, 16.98], [1.66, 3.89, 16.98], [4.28, 3.89, 17.72], [0.95, 1.35, 17.72], [2.62, 2.62, 18.72], [0.0, 0.0, 18.72], [3.89, 0.95, 19.71], [1.35, 4.28, 19.71], [1.37, 1.66, 20.45], [3.88, 3.58, 20.46], [2.63, 0.01, 21.47], [0.03, 2.65, 21.41], [0.92, 4.01, 22.44], [4.35, 1.25, 22.36], [1.78, 1.35, 23.21], [3.52, 3.97, 23.26], [0.03, 0.09, 24.07], [2.65, 2.64, 24.42], [1.56, 4.16, 25.27], [4.47, 1.99, 25.06], [0.38, 0.43, 43.55], [1.72, 1.78, 42.72], [2.84, 0.27, 41.93], [5.07, 5.14, 40.83], [0.97, 3.61, 40.0], [2.11, 5.13, 39.13], [4.46, 0.14, 38.22], [0.3, 1.68, 37.3], [1.61, 0.37, 36.3], [4.23, 0.37, 35.76], [0.3, 4.3, 34.76], [1.61, 0.37, 33.76], [4.23, 0.37, 33.22], [0.3, 1.68, 32.22], [1.8, 0.55, 31.31], [4.66, 0.86, 30.43], [0.91, 4.86, 29.59], [2.05, 1.09, 28.74], [4.35, 1.51, 27.68], [0.21, 3.0, 26.8], [1.74, 1.65, 25.98], [3.0, 3.05, 43.55], [4.34, 4.4, 42.72], [0.22, 2.89, 41.93], [2.45, 2.52, 40.83], [3.59, 0.99, 40.0], [4.73, 2.51, 39.13], [1.84, 2.76, 38.22], [2.92, 4.3, 37.3], [4.23, 2.99, 36.3], [1.61, 2.99, 35.76], [2.92, 1.68, 34.76], [4.23, 2.99, 33.76], [1.61, 2.99, 33.22], [2.92, 4.3, 32.22], [4.49, 3.26, 31.26], [2.05, 3.41, 30.47], [3.56, 2.32, 29.52], [4.6, 3.82, 28.63], [1.74, 4.0, 27.8], [2.84, 0.29, 26.94], [4.26, 4.41, 26.01]], "largest_force_eV_per_A": 0.075}, "notes_on_the_results": {"warnings": ["In the slab of HfO₂, the elements' potentials have shifted from the bulk's by amounts that differ by 0.31 eV, and their mean places its edges.", "The joined cell has rearranged, moving an atom of O in HfO₂ by 1.4 Å, and another search could end elsewhere.", "Alone, the slab of HfO₂ has rearranged, moving an atom of Hf by 1.5 Å, much as in the joined cell. Its bare levels are that slab's, and the work is measured against it.", "In the joined cell, through much of the slab of HfO₂, some distances between neighbours have changed by about 0.6 Å beyond any strain, so it may no longer have the structure that is named."]}, "run_times": ["structure search with the learned potential PET-MAD and D3 (84 atoms): 221 s on 16 vCPUs (AMD EPYC).", "r²SCAN+rVV10 potentials and edges of a bulk crystal in our DFT code, 2 runs (6 to 12 atoms): 4 to 9 s each on 16 vCPUs (AMD EPYC).", "HSE06 band edges of a bulk crystal in our DFT code, 2 runs (6 to 12 atoms): 7 to 11 s each on 16 vCPUs (AMD EPYC).", "r²SCAN+rVV10 relaxation of a slab in our DFT code, 3 runs (42 to 84 atoms): 17 to 288 s each on 16 vCPUs (AMD EPYC, Intel Xeon).", "r²SCAN+rVV10 single point of a slab in our DFT code, 3 runs (42 to 84 atoms): 26 to 83 s each on 16 vCPUs (Intel Xeon)."]}